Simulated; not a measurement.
{"title": "Ordered monolayers of R–SO₃H (R = octadecyl) on bare Pt(111)", "method": "Plane-wave PAW DFT in VASP 6.6.1, at 0 K with no vibrations. rev-vdW-DF2 relaxed the structures, and r²SCAN+rVV10, optB88-vdW and BEEF-vdW are single points on those. The three vdW-DFs use VASP's recommended PAW datasets at 500 eV, and r²SCAN+rVV10 harder ones at 600 eV. The single points have real-space projectors, a dipole correction and on a metal a finer mesh of k-points than the relaxations. Smearing is Gaussian, of 0.15 eV on a metal and otherwise 0.03, and energies are extrapolated to none. At each density, rigid molecules with extended chains were packed from random starts, the learned potential PET-MAD-S with D3 relaxed and varied the best of those, and DFT relaxed the lowest few. The free molecule is the lowest of up to four conformers, with its chain extended.", "known_errors": "This kind of calculation missed our marks against measured monolayers, each of which was compared at its measured density, or else at the one with the lowest energy per molecule. For 33 layers the change of work function was off by 0.5 to 0.6 eV (69 to 87%, by the functional), mostly too negative, which is about as poor as guessing one value. Only 8 of those were measured from a clean face, and there rev-vdW-DF2 was off by 0.4 eV (56%). The tilts of 22 were off by 23° (109%), mostly too large. The thicknesses of 13 were off by 18%, and the densities of 18 by 19%, both mostly too small. The energies are unchecked. A second, harder search of 55 random layers found a packing over 0.1 eV lower for 3 of them, by up to 0.3 eV (16%). It moved their changes of work function, which depend strongly on the packing, by about 0.14 eV (12%) on average, and by up to 1.6 eV. Finer k-points moved 16 layers' energies by at most 0.02 eV (0.3% on average). The layer is a perfect crystal with at most three molecules in its cell, on a flat face. So small a cell can space the heads unevenly, which overstates a layer's crowding. A real layer has disordered chains, domains and pinholes, and may rebuild the face, as thiolates do on Cu, Ag and Au by binding adatoms. The search started from the stated form of the head, with acidic protons free to move, so another form may be lower. No barrier to forming the layer, or to its falling apart, was calculated. The energies leave out the entropy that a gas loses on binding, and any solvent, so they don't by themselves say which density forms. ", "face": {"name": "bare Pt(111)", "made": "The slab was cut from the bulk crystal, with 4 atomic layers. The lowest 2 are held at the bulk's places. It keeps the lattice constants of r²SCAN+rVV10, and was relaxed again in each layer's own cell."}, "molecule": {"formula": "C₁₈H₃₈O₃S", "smiles": "OS(=O)(=O)CCCCCCCCCCCCCCCCCC", "R": "octadecyl"}, "equation": "R–SO₃H → RSO₃* + ½ H₂", "notation": "* marks what is on the face, and a negative energy is downhill from the clean face and the gas. A tilt is from the face's normal, and the thickness runs from the clean face's highest atom to each molecule's highest, both other than H, and is averaged over the cell's molecules. The change of work function is that of the vacuum level over the face, against that under the slab.", "layers": [{"molecules_per_nm²": 5.0, "area_per_molecule_Å²": 20.0, "molecules_in_the_cell": 1, "k_points": "10×10", "energy_of_the_equation_per_molecule_eV": {"rev-vdW-DF2": -1.78, "r²SCAN+rVV10": -2.1, "optB88-vdW": -2.57, "BEEF-vdW": -0.86}, "energy_per_area_in_rev-vdW-DF2_eV_per_nm²": -8.9, "change_of_work_function_eV": {"rev-vdW-DF2": -2.43, "r²SCAN+rVV10": -2.37, "optB88-vdW": -2.36, "BEEF-vdW": -2.21}, "work_function_of_the_clean_slab_eV": {"rev-vdW-DF2": 5.99, "r²SCAN+rVV10": 5.84, "optB88-vdW": 5.99, "BEEF-vdW": 5.92}, "tilt_of_each_tail_degrees": [34], "thickness_Å": 22.3, "gauche_bonds_within_the_cell's_tails": 0, "each_molecule's_bonds_to_the_face_Å": ["O–Pt 2.16, O–Pt 2.21"], "packings_relaxed_with_the_potential": 61, "DFT's_other_packings_above_it_eV_per_molecule": [0.01, 0.14], "notes_on_the_results": {"doubts": ["One of the face's Pt has moved by 1.0 Å under the layer, and the values include that change of the face."]}}, {"molecules_per_nm²": 4.28, "area_per_molecule_Å²": 23.4, "molecules_in_the_cell": 2, "k_points": "4×9", "energy_of_the_equation_per_molecule_eV": {"rev-vdW-DF2": -1.97, "r²SCAN+rVV10": -2.26, "optB88-vdW": -2.75, "BEEF-vdW": -1.25}, "energy_per_area_in_rev-vdW-DF2_eV_per_nm²": -8.4, "change_of_work_function_eV": {"rev-vdW-DF2": -1.49, "r²SCAN+rVV10": -1.42, "optB88-vdW": -1.41, "BEEF-vdW": -1.26}, "work_function_of_the_clean_slab_eV": {"rev-vdW-DF2": 5.98, "r²SCAN+rVV10": 5.84, "optB88-vdW": 5.98, "BEEF-vdW": 5.92}, "tilt_of_each_tail_degrees": [43, 41], "thickness_Å": 20.2, "gauche_bonds_within_the_cell's_tails": 0, "each_molecule's_bonds_to_the_face_Å": ["O–Pt 2.21, O–Pt 2.26, O–Pt 2.36", "O–Pt 2.17, O–Pt 2.17"], "packings_relaxed_with_the_potential": 80, "DFT's_other_packings_above_it_eV_per_molecule": [0.06, 0.09], "notes_on_the_results": {"doubts": ["One of the face's Pt has moved by 1.1 Å under the layer, and the values include that change of the face."]}}, {"molecules_per_nm²": 3.75, "area_per_molecule_Å²": 26.7, "molecules_in_the_cell": 1, "k_points": "8×9", "energy_of_the_equation_per_molecule_eV": {"rev-vdW-DF2": -1.93, "r²SCAN+rVV10": -2.11, "optB88-vdW": -2.63, "BEEF-vdW": -1.32}, "energy_per_area_in_rev-vdW-DF2_eV_per_nm²": -7.2, "change_of_work_function_eV": {"rev-vdW-DF2": -0.25, "r²SCAN+rVV10": -0.17, "optB88-vdW": -0.19, "BEEF-vdW": -0.06}, "work_function_of_the_clean_slab_eV": {"rev-vdW-DF2": 5.99, "r²SCAN+rVV10": 5.84, "optB88-vdW": 6.0, "BEEF-vdW": 5.93}, "tilt_of_each_tail_degrees": [47], "thickness_Å": 18.7, "gauche_bonds_within_the_cell's_tails": 0, "each_molecule's_bonds_to_the_face_Å": ["O–Pt 2.13, O–Pt 2.15"], "packings_relaxed_with_the_potential": 80, "DFT's_other_packings_above_it_eV_per_molecule": [0.01, 0.12]}], "between_the_densities": {"molecules_per_nm²_with_the_lowest_energy_per_molecule": {"rev-vdW-DF2": 4.28, "r²SCAN+rVV10": 4.28, "optB88-vdW": 4.28, "BEEF-vdW": 3.75}, "one_density_is_within_0.05_eV_of_the_lowest_in_every_method": false, "energy_of_each_added_molecule_eV": {"from 3.75 to 4.28 per nm²": {"rev-vdW-DF2": -2.3, "r²SCAN+rVV10": -3.3, "optB88-vdW": -3.6, "BEEF-vdW": -0.7}, "from 4.28 to 5.00 per nm²": {"rev-vdW-DF2": -0.7, "r²SCAN+rVV10": -1.1, "optB88-vdW": -1.5, "BEEF-vdW": 1.5}}, "note": "An added molecule's energy is a small difference between two layers, which magnifies their errors several times."}, "structure_of_one_layer": {"molecules_per_nm²": 5.0, "cell_Å": [[-4.163, 2.404, 0.0], [0.0, -4.807, 0.0], [0.0, 0.0, 54.0]], "atoms_Å": ["Pt -1.39 -0.80 1.00 held", "Pt 0.00 -1.60 3.27 held", "Pt -3.09 -0.20 5.58", "Pt -2.27 -1.28 7.92", "Pt -2.78 1.60 1.00 held", "Pt -1.39 0.80 3.27 held", "Pt -4.49 2.24 5.57", "Pt -3.64 -3.70 7.89", "Pt 0.00 -3.21 1.00 held", "Pt -2.78 -1.60 3.27 held", "Pt -1.71 -2.59 5.57", "Pt -5.03 -1.32 7.90", "O -0.88 -3.56 10.06", "S -2.03 -2.80 10.66", "O -2.12 -1.41 10.12", "O -3.30 -3.53 10.64", "C -1.49 -2.59 12.35", "C -1.23 -3.93 13.03", "C -0.65 -3.74 14.43", "C -0.35 -5.05 15.14", "C 0.25 -4.86 16.54", "C 0.56 -6.16 17.26", "C 1.16 -5.95 18.65", "C 1.49 -7.26 19.38", "C 2.09 -7.04 20.77", "C 2.41 -8.34 21.51", "C 3.01 -8.11 22.89", "C 3.33 -9.40 23.64", "C 3.93 -9.16 25.03", "C 4.25 -10.44 25.79", "C 4.84 -10.18 27.18", "C 5.15 -11.44 27.97", "C 5.74 -11.16 29.36", "C 6.02 -12.41 30.17", "H -2.28 -2.00 12.84", "H -0.58 -1.98 12.26", "H -0.54 -4.52 12.40", "H -2.18 -4.50 13.08", "H -1.35 -3.14 15.05", "H 0.28 -3.14 14.36", "H -1.28 -5.65 15.22", "H 0.34 -5.65 14.52", "H 1.17 -4.25 16.46", "H -0.45 -4.26 17.15", "H -0.36 -6.77 17.35", "H 1.26 -6.77 16.64", "H 0.47 -5.35 19.26", "H 2.09 -5.35 18.56", "H 2.18 -7.86 18.77", "H 0.56 -7.86 19.47", "H 1.40 -6.43 21.38", "H 3.01 -6.43 20.67", "H 1.49 -8.94 21.60", "H 3.11 -8.94 20.90", "H 2.32 -7.50 23.50", "H 3.94 -7.51 22.80", "H 2.41 -10.01 23.74", "H 4.03 -10.01 23.04", "H 3.23 -8.54 25.63", "H 4.85 -8.55 24.93", "H 3.33 -11.05 25.90", "H 4.95 -11.06 25.20", "H 4.14 -9.55 27.76", "H 5.76 -9.58 27.07", "H 5.86 -12.08 27.40", "H 4.23 -12.05 28.08", "H 6.67 -10.57 29.24", "H 5.05 -10.50 29.91", "H 6.72 -13.08 29.64", "H 5.10 -12.98 30.35", "H 6.47 -12.17 31.15"]}, "run_times": ["rev-vdW-DF2 relaxation of a molecule in VASP, with the learned potential PET-MAD-S choosing the steps, 3 runs (60 atoms): 833 to 1,070 s each on 32 vCPUs (AMD EPYC).", "single points of a molecule in VASP, in rev-vdW-DF2, optB88-vdW, BEEF-vdW (60 atoms): 626 s on 32 vCPUs (AMD EPYC).", "single points of a molecule in VASP, in r²SCAN+rVV10 (60 atoms): 760 s on 32 vCPUs (AMD EPYC).", "rev-vdW-DF2 relaxation of a molecule in VASP, with the learned potential PET-MAD-S choosing the steps (2 atoms): 160 s on 8 vCPUs (AMD EPYC).", "single points of a molecule in VASP, in rev-vdW-DF2, optB88-vdW, BEEF-vdW (2 atoms): 206 s on 8 vCPUs (AMD EPYC).", "single points of a molecule in VASP, in r²SCAN+rVV10 (2 atoms): 183 s on 8 vCPUs (AMD EPYC).", "search over packings with the learned potential PET-MAD-S and D3, 2 runs (71 to 75 atoms): 364 to 486 s each on 16 vCPUs (AMD EPYC).", "rev-vdW-DF2 relaxation in VASP, with the learned potential PET-MAD-S choosing the steps, 9 runs (71 to 146 atoms): 1,791 to 32,240 s each on 32 vCPUs (AMD EPYC, Intel Xeon).", "rev-vdW-DF2 relaxation in VASP, with the learned potential PET-MAD-S choosing the steps, 7 runs (12 to 28 atoms): 485 to 3,442 s each on 16 vCPUs (AMD EPYC, Intel Xeon).", "single points in VASP, in rev-vdW-DF2, optB88-vdW, BEEF-vdW, 4 runs (71 to 146 atoms): 2,424 to 5,582 s each on 32 vCPUs (AMD EPYC, Intel Xeon).", "single points in VASP, in r²SCAN+rVV10, 6 runs (12 to 146 atoms): 2,600 to 16,524 s each on 32 vCPUs (AMD EPYC, Intel Xeon).", "single points in VASP, in rev-vdW-DF2, with spin, 3 runs (71 to 146 atoms): 1,060 to 1,948 s each on 32 vCPUs (AMD EPYC, Intel Xeon).", "single points in VASP, in rev-vdW-DF2, optB88-vdW, BEEF-vdW, 4 runs (12 to 28 atoms): 1,770 to 3,042 s each on 16 vCPUs (AMD EPYC, Intel Xeon).", "search over packings with the learned potential PET-MAD-S and D3 (146 atoms): 793 s on 32 vCPUs (Intel Xeon)."]}